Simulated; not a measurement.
{"series": "Adsorption of the methylaluminium chlorides on zinc-blende ZnS(110), with one H₂S for each top Zn, a third of them split into SH and H", "what_changes": "the number of Cl", "about": "These values are gathered from the members' own records, and the series may have further members that aren't given here. A pair of members is compared in the methods that have both. The methods disagree on it if two put it in opposite orders, each by more than any stated margin, and it's otherwise too close to tell if one is within that margin. Signs are counted likewise. A percentage is null where the mean size is within the margin. Agreement between methods doesn't show that they're right.", "quantities": [{"quantity": "adsorption energy, in eV", "methods_and_checks": ["Plane-wave PAW DFT, with one adsorbate in a periodic slab's cell. A learned potential proposed the poses, r²SCAN+rVV10 relaxed the best, and the other functionals took its lowest structure, which they relaxed again on metals and left as it was elsewhere, so another form may be lower in them. Each value is for the lowest structure found in which the adsorbate stays whole, counted from the clean slab and the free adsorbate, and is negative for binding. A member that reacted in every start, or in effect in its lowest structure, is missing. Reactions weren't searched for and no barrier was calculated, so a member with no remark on a lower product may be only metastable too. Members can also differ in their cell, as each one's coverage shows, and unlike surfaces in their slab's thickness and in how fully they're ended."], "members": [{"member": "AlMe3", "note": "0.8 per nm²; Al bonded to the surface's S at 2.48 Å; counted from another form of the clean slab, 0.08 eV below its first in r²SCAN+rVV10; counted from the monomer, though its vapour can be largely dimers; its class is unchecked against measurements", "r²SCAN+rVV10": -0.96, "rev-vdW-DF2": -0.85, "RPBE-D3": -0.84, "HSE06-D3": -1.06, "ωB97M-V": -1.01}, {"member": "AlMe2Cl", "note": "0.8 per nm²; Al bonded to the surface's S at 2.40 Å, hydrogen-bonded; counted from another form of the clean slab, 0.06 eV below its first in r²SCAN+rVV10; counted from the monomer, though its vapour can be largely dimers; its class is unchecked against measurements", "r²SCAN+rVV10": -1.31, "rev-vdW-DF2": -1.19, "RPBE-D3": -1.15, "HSE06-D3": -1.44, "ωB97M-V": -1.34}, {"member": "AlCl3", "note": "0.8 per nm²; Al bonded to the surface's S at 2.33 Å, hydrogen-bonded; counted from another form of the clean slab, 0.08 eV below its first in r²SCAN+rVV10; counted from the monomer, though its vapour can be largely dimers; its class is unchecked against measurements", "r²SCAN+rVV10": -1.61, "rev-vdW-DF2": -1.47, "RPBE-D3": -1.43, "HSE06-D3": -1.78, "ωB97M-V": -1.68}], "agreement": {"margin": 0.05, "all methods": {"on_each_member's_sign": {"agree": 3, "disagree": 0}, "on_each_pair's_order": {"agree": 3, "disagree": 0}}, "rev-vdW-DF2 against r²SCAN+rVV10": {"on_each_member's_sign": {"agree": 3, "disagree": 0}, "on_each_pair's_order": {"agree": 3, "disagree": 0}, "mean_difference": 0.123, "mean_absolute_difference_as_percent_of_the_mean_size": 9.5, "mean_absolute_difference_in_changes_between_members_as_percent_of_their_mean_size": 4.6}, "RPBE-D3 against r²SCAN+rVV10": {"on_each_member's_sign": {"agree": 3, "disagree": 0}, "on_each_pair's_order": {"agree": 3, "disagree": 0}, "mean_difference": 0.153, "mean_absolute_difference_as_percent_of_the_mean_size": 11.9, "mean_absolute_difference_in_changes_between_members_as_percent_of_their_mean_size": 9.2}, "HSE06-D3 against r²SCAN+rVV10": {"on_each_member's_sign": {"agree": 3, "disagree": 0}, "on_each_pair's_order": {"agree": 3, "disagree": 0}, "mean_difference": -0.133, "mean_absolute_difference_as_percent_of_the_mean_size": 10.3, "mean_absolute_difference_in_changes_between_members_as_percent_of_their_mean_size": 10.8}, "ωB97M-V against r²SCAN+rVV10": {"on_each_member's_sign": {"agree": 3, "disagree": 0}, "on_each_pair's_order": {"agree": 3, "disagree": 0}, "mean_difference": -0.05, "mean_absolute_difference_as_percent_of_the_mean_size": 3.9, "mean_absolute_difference_in_changes_between_members_as_percent_of_their_mean_size": 6.2}}}]}